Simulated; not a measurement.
{"formula": "Fr2TcCl6", "space_group": "Fm-3m", "property": "orbital make-up of the electronic states", "method": {"name": "r²SCAN+rVV10, with Löwdin's projections of the states", "program": "our DFT code", "known_error": "In our tests on 61 crystals, our DFT code and VASP agreed within 0.05 eV on a centre and 1 point on a share nine times in ten, but another choice of orbitals often changes a share by 10 to 60% of itself, and typically moves a centre by 0.1 eV, or by 0.3 for an early metal's d and 0.7 for a metal's p."}, "notes": ["Our DFT code projects the states on free atoms' orbitals, made orthogonal by Löwdin's method, and our own script averages over energy, so counts and shares are approximate.", "A shell's centre is the mean energy of the middle 80% of its filled states, over all its element's atoms, and its marks are the means around their 10% and 90% points. Its count includes its share of the bonds, so a formally empty shell has one too.", "Energies are from the valence-band top, and states are counted down to −12 eV, or −17 for Cl 3p. A shell may have gaps between its marks, so its centre is a mean and needn't be a level. Weight in a distant band can pull a mark far out, and the centre too.", "The shares of the highest filled and the lowest empty state are means over any states that are degenerate with them. Those within 0.3 eV can differ, since a flatter band nearby can outweigh that state.", "The rest of the states lies in shells that aren't named, such as most elements' outer s, or in no orbital, as between the atoms. Most metals' empty p shells aren't projected on, so their neighbours' counts and shares take in part of that weight.", "The values leave out spin–orbit coupling.", "The remaining notes are on the crystal's structure and ground state.", "Nearly all the compounds of Fr from which the hull is built are copies of like elements' compounds, so a missing competing phase is likelier than usual.", "Without a U, the gap in r²SCAN+rVV10 of a compound with moments on an open d shell can be several times too narrow.", "r²SCAN+rVV10 can choose the wrong magnetic order, or give one to a crystal that really has none."], "structure": {"cell": {"a": 10.322}, "sites": [["Fr", "8c", 0.25, 0.25, 0.25], ["Tc", "4a", 0, 0, 0], ["Cl", "24e", 0.2296, 0, 0]], "relaxed_in": "r²SCAN+rVV10", "starting_structure": "a guess, made by putting other elements into another crystal's structure, with its cell estimated from like compounds, by learned potentials and a fit to DFT's volumes"}, "values": {"filled_shells": {"Tc 4d": {"electrons_per_atom": 5.1, "centre_eV": -2.68, "lower_mark_eV": -4.1, "upper_mark_eV": -0.1}, "Cl 3p": {"electrons_per_atom": 5.5, "centre_eV": -1.91, "lower_mark_eV": -3.9, "upper_mark_eV": -0.7}}, "shares_within_0.3_eV_of_the_valence_band_top_percent": {"Cl 3p": 49, "Tc 4d": 48, "the rest": 3}, "shares_within_0.3_eV_of_the_conduction_band_bottom_percent": {"Tc 4d": 78, "Cl 3p": 19, "the rest": 3}, "shares_of_the_highest_filled_state_percent": {"Cl 3p": 52, "Tc 4d": 47, "the rest": 1}, "shares_of_the_lowest_empty_state_percent": {"Tc 4d": 78, "Cl 3p": 16, "the rest": 5}}, "ground_state": {"method": "r²SCAN+rVV10", "program": "our DFT code", "energy_above_hull_meV_per_atom": 0, "magnetic_order": "antiferromagnetic"}, "run_times": {"this_property": ["Our DFT code, r²SCAN+rVV10 single point with density of states (18 atoms, 48 k-points, 384-point k-mesh for the density of states, spin-polarised): 65 s on 16 vCPUs (Intel Xeon)."]}}